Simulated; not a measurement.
{"formula": "Sr6Ta2O11", "space_group": "P1", "property": "effective masses", "method": {"name": "r²SCAN without spin–orbit coupling or phonons, as the bare bands' conductivity masses, averaged over each edge's carriers at 300 K", "program": "The DFT code and BoltzTraP2 26.3.1", "known_error": "We have no test on bands as narrow as its holes', whose masses depend strongly on the functional, and whose real carriers often hop as small polarons, while in our tests the electrons' masses of 12 semiconductors were 8% off HSE06's."}, "notes": ["A carrier's mass is the harmonic mean over directions.", "The distance to the next band is the least at one k-point, among the states within 0.1 eV of the edge.", "Values are capped at 50 mₑ. A heavier mass is only rough, and the interpolation's noise can make it far too light.", "Coordinates of k are in the reciprocal axes of the conventional cell.", "The remaining notes are on the crystal's structure and ground state.", "In a wide-gap oxide of Ti, V, Nb, Ta, Mo or W, the gap in r²SCAN is typically 0 to 15% below the measured edge of absorption, by our tests."], "structure": {"cell": {"a": 5.954, "b": 5.966, "c": 19.298, "alpha": 81.73, "beta": 82.44, "gamma": 60.07}, "sites": [["Sr", "1a", 0, 0, 0], ["Sr", "1a", 0.0256, 0.0806, 0.8167], ["Sr", "1a", 0.1771, 0.2619, 0.4031], ["Sr", "1a", 0.227, 0.3584, 0.2198], ["Sr", "1a", 0.3083, 0.3153, 0.031], ["Sr", "1a", 0.3883, 0.4431, 0.6894], ["Sr", "1a", 0.4731, 0.588, 0.5004], ["Sr", "1a", 0.5251, 0.634, 0.318], ["Sr", "1a", 0.6629, 0.7177, 0.9021], ["Sr", "1a", 0.6915, 0.7953, 0.7196], ["Sr", "1a", 0.8275, 0.8898, 0.53], ["Sr", "1a", 0.8763, 0.0434, 0.1891], ["Ta", "1a", 0.0281, 0.2448, 0.6099], ["Ta", "1a", 0.3413, 0.3997, 0.8602], ["Ta", "1a", 0.6735, 0.6795, 0.1099], ["Ta", "1a", 0.8482, 0.9567, 0.3596], ["O", "1a", 0.004, 0.6796, 0.1099], ["O", "1a", 0.0535, 0.5185, 0.796], ["O", "1a", 0.0815, 0.0699, 0.2971], ["O", "1a", 0.0965, 0.6712, 0.9241], ["O", "1a", 0.1481, 0.7036, 0.4169], ["O", "1a", 0.1602, 0.061, 0.5296], ["O", "1a", 0.1858, 0.4721, 0.5815], ["O", "1a", 0.2167, 0.1076, 0.6906], ["O", "1a", 0.2324, 0.1551, 0.9129], ["O", "1a", 0.4445, 0.6447, 0.8031], ["O", "1a", 0.4839, 0.8052, 0.0295], ["O", "1a", 0.5164, 0.0378, 0.1381], ["O", "1a", 0.5402, 0.5542, 0.1903], ["O", "1a", 0.5434, 0.2004, 0.3057], ["O", "1a", 0.5893, 0.1205, 0.7991], ["O", "1a", 0.6265, 0.2902, 0.925], ["O", "1a", 0.6256, 0.8415, 0.4226], ["O", "1a", 0.6985, 0.5753, 0.6103], ["O", "1a", 0.7523, 0.239, 0.4221], ["O", "1a", 0.8009, 0.0872, 0.6374], ["O", "1a", 0.8986, 0.3212, 0.0817], ["O", "1a", 0.9287, 0.6892, 0.2947]], "relaxed_in": "r²SCAN", "starting_structure": "a guess, made by putting other elements into another crystal's structure, and relaxing or resizing it with learned potentials"}, "values": {"electron_mass_mₑ": 0.73, "electron_masses_by_direction_mₑ": {"at 3° from c": 0.64, "at 3° from [1−10]": 0.75, "at 7° from [110]": 0.81}, "electron_density_of_states_mass_mₑ": 0.68, "effective_density_of_conduction_states_at_300_K_per_cm3": 1.4e+19, "conduction_bottom_at": "Γ", "distance_to_the_next_conduction_band_eV": 0.19, "hole_mass_mₑ": 8.0, "hole_masses_by_direction_mₑ": {"at 12° from a": 4.0, "at 13° from the normal to the ac plane": 8.1, "normal to the ab plane": "over 50"}, "hole_density_of_states_mass_mₑ": 9.6, "effective_density_of_valence_states_at_300_K_per_cm3": 7.5e+20, "valence_top_at": "zone-boundary point k = (0, 0.5, 0.5)", "distance_to_the_next_valence_band_eV": 0.0}, "ground_state": {"method": "r²SCAN", "program": "dft", "energy_above_hull_meV_per_atom": 0, "magnetic_order": "none"}, "notes_on_the_results": {"notes": ["Holes, whose edge lies at the zone-boundary point k = (0, 0.5, 0.5): 4.04 mₑ at 12° from a, 8.05 at 13° from the normal to the ac plane and 1500 normal to the ab plane, with a harmonic mean of 8.05. Their density-of-states mass, with all bands and valleys, is 9.65 mₑ. At the edge's own wavevector, the next band lies 0.05 eV lower. Among the states within 0.1 eV of the edge, that vertical distance falls to zero."]}, "run_times": {"this_property": ["r²SCAN single point with band energies, 5 runs (38 atoms, 16 k-points): from 51 s (bands at 58 k-points) to 3.2 min (bands at 320 k-points) on 16 vCPUs (AMD EPYC), summing to 11 min.", "BoltzTraP2, band interpolation and Boltzmann transport (38 atoms, 13 bands, 586 irreducible k-points): 9 s on 4 vCPUs (AMD EPYC).", "Together these used 2.9 vCPU-hours."]}}